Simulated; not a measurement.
{"material": "Cmc2₁ K₂Se₃(010) on P4/nmm SnO(001)", "family": "junctions of semiconductors and insulators", "design": {"substrate": "SnO", "film": "K2Se3", "fit": 1}, "method": "One abrupt interface between two stoichiometric slabs in vacuum, at 0 K, with the film strained to the substrate. Indices are on the axes of each space group's standard setting. Each crystal was relaxed beforehand in r²SCAN+rVV10 in VASP. The learned potential PET-MAD ranked its faces and endings, and with D3 chose the arrangement, and but for magnetic metals and some other magnets set the film's thinning and inner displacements and each slab's far face, which DFT holds as they are. r²SCAN+rVV10 in our DFT code (PAW, 480 eV, dipole correction) relaxed up to 6 Å on each side of the interface, and the same atoms of each slab alone, for up to three pairs of endings. The values are those of the pair with the highest work of separation less the cost of its two cuts, which is the potential's less what the bare slabs gain in DFT. Band edges are those of the unstrained bulk crystals in HSE06, plus any spin–orbit shift from r²SCAN in VASP, lined up by the atoms' potentials in each slab's middle, and followed to the interface along any field there.", "check_against_measurements": {"summary": "The valence offsets were compared with published measurements on 103 pairs, whatever face was measured, and the conduction offsets on 40, many of them derived from measured gaps. They were 0.91 and 0.93 eV off (root mean square). Half of the valence offsets were within 0.38 eV, but 19 missed by over 1 eV, and the worst by 3.9 eV. Sorted afterwards, those with a face that is said to be made neutral by a partly filled plane, or with a warning of a field, did no better than predicting no change, and those with a gap of over 6 eV were about 1.2 eV off. The work and the dipole are unchecked. About a fifth of the library was added after this comparison: most of its magnets, ordered alloys and semimetals, every crystal of over 24 atoms, and those with Pr, Nd or a noble gas.", "properties": {"valence offset": {"bar": "missed, with a mean error in a change of 0.92 eV, against a bar of 0.35 and 1.76 for predicting no change", "least_change_taken_as_resolved": "0.95 eV"}, "conduction offset": {"bar": "missed, with a mean error in a change of 0.70 eV, against a bar of 0.35 and 1.42 for predicting no change", "least_change_taken_as_resolved": "0.95 eV"}}}, "warnings": ["Nothing tests how far the two crystals would react in time, or whether this interface could be grown. Other faces, endings or oxygen contents can give very different values."], "caution": "Some of these results are doubtful; see the notes after them.", "substrate": {"formula": "SnO", "space_group": "P4/nmm", "lattice_lengths_A": [3.797, 3.797, 4.771], "face": "(001)", "cells_in_the_ending": 1, "outer_planes_before_relaxing": "Sn, O₂ at 1.2 Å, Sn at 2.3 Å", "on_the_relaxed_bare_face": "each element's outermost atom lies at a depth of 0.0 Å for Sn and 1.2 Å for O", "hse06_gap_eV": 0.24, "r2scan_rvv10_gap_without_spin_orbit_coupling_eV": -0.01, "spin_orbit_coupling_included": true, "bare_ionisation_energy_eV": 4.37, "bare_electron_affinity_eV": 4.13}, "film": {"formula": "K2Se3", "space_group": "Cmc2_1", "lattice_lengths_A": [7.626, 10.361, 7.578], "face": "(010)", "cells_in_the_ending": 1, "outer_planes_before_relaxing": "K₂, Se₂ at 0.8 Å, Se at 1.3 Å, Se at 2.1 Å", "on_the_relaxed_bare_face": "each element's outermost atom lies at a depth of 0.0 Å for K and 0.5 Å for Se", "note": "The lattice lengths are the unstrained crystal's, and the bare levels the strained film's.", "hse06_gap_eV": 1.48, "r2scan_rvv10_gap_without_spin_orbit_coupling_eV": 0.92, "spin_orbit_coupling_included": true, "bare_ionisation_energy_eV": 3.82, "bare_electron_affinity_eV": 2.34}, "fit": "1 cell of K₂Se₃(010) on 4 of SnO(001), with [100] along [100], in 57.7 Å² and 130 atoms; the film is strained by +0.2% and −0.4% in the plane and +0.3% along its normal", "values": {"valence_offset_eV": -0.26, "conduction_offset_eV": 0.98, "work_of_separation_J_per_m2": 0.26, "shortest_distance_across_A": 3.73, "interface_dipole_eV": -0.81, "alignment": "straddling (type I), with the lower conduction edge in SnO and the higher valence edge in SnO"}, "standard_errors": {"work_of_separation_J_per_m2": 0.02, "valence_offset_eV": 0.37, "conduction_offset_eV": 0.37, "interface_dipole_eV": 0.39, "shortest_distance_across_A": 0.28}, "definitions": {"valence_offset_eV": "The film's valence edge less the substrate's.", "conduction_offset_eV": "The film's conduction edge less the substrate's.", "work_of_separation_J_per_m2": "The energy to part the interface into two relaxed slabs, with the film still strained.", "shortest_distance_across_A": "The shortest distance between an atom of the substrate and one of the film.", "interface_dipole_eV": "How far joining raises the film's levels against the substrate's, from where a common vacuum level puts them.", "standard_errors": "Rough allowances for tied endings, a field in a slab, charge in r²SCAN's bands or a semimetal's gap on the k-mesh. They aren't statistical, and leave out the method's own error."}, "search": ["the learned potential PET-MAD, with D3's dispersion, relaxed 32 placings of 2 pairs of endings, and has a work of separation of 0.31 J/m² for this one", "SnO ends, before relaxing and in one cell of its face, in Sn, O₂ at 1.2 Å, Sn at 2.3 Å", "K₂Se₃ ends, before relaxing and in one cell of its face, in K₂, Se₂ at 0.8 Å, Se at 1.3 Å, Se at 2.1 Å"], "other_endings": ["in the same DFT with K₂Se₃ ending in Se, Se₂ at 0.5 Å, K₂ at 1.2 Å, which ranks 0.01 J/m² behind: valence offset −1.00 eV, conduction offset +0.24 eV, dipole −0.03 eV and work of separation 0.29 J/m², with a bare ionisation energy of 5.33 eV for K₂Se₃ and Se–Sn nearest across (its joined cell's furthest atom, of Se, moved 0.55 Å; less sure, for states deep in a bare slab's gap)", "another pair of endings ties with the first, in this ranking or in the potential's alone, so its values could have come first"], "bonding": "shortest distance across 3.73 Å (K–Sn, the film's atom first); contacts within 1.17 times their covalent radii and 0.7 Å of both atoms' shortest: K–Sn 6.9 per nm² at 3.73–3.75 Å", "structure": {"cell_A": [[7.594, 0.0, 0.0], [0.0, 7.594, 0.0], [0.0, 0.0, 64.0]], "symbols": "Sn O O Sn Sn O O Sn Sn O O Sn Sn O O Sn Sn O O Sn Sn O O Sn Sn O O Sn Sn O O Sn Sn O O Sn Sn O O Sn Sn O O Sn Sn O O Sn Sn O O Sn Sn O O Sn Sn O O Sn Sn O O Sn Sn O O Sn Sn O O Sn Sn O O Sn Sn O O Sn K K Se Se Se Se Se Se K K K K Se Se Se Se Se Se K K K K Se Se Se Se Se Se K K K K Se Se Se Se Se Se K K K K Se Se Se Se Se Se K K", "substrate_atoms": 80, "positions_from_the_learned_potential_A": [[7.59, 1.9, 7.69], [7.59, 0.0, 8.85], [1.89, 1.9, 8.85], [1.89, 0.0, 10.0], [0.0, 1.9, 12.59], [0.0, 0.0, 13.74], [1.9, 1.9, 13.74], [1.9, 0.0, 14.9], [0.0, 1.9, 17.36], [0.0, 0.0, 18.52], [1.9, 1.9, 18.52], [1.9, 0.0, 19.67], [0.0, 1.9, 22.13], [0.0, 0.0, 23.29], [1.9, 1.9, 23.29], [1.9, 0.0, 24.44], [0.01, 1.88, 26.97], [0.01, 7.59, 28.13], [1.9, 1.89, 28.1], [1.9, 0.02, 29.32], [7.59, 5.7, 7.69], [7.59, 3.8, 8.85], [1.89, 5.7, 8.85], [1.89, 3.8, 10.0], [0.0, 5.7, 12.59], [0.0, 3.8, 13.74], [1.9, 5.7, 13.74], [1.9, 3.8, 14.9], [0.0, 5.7, 17.36], [0.0, 3.8, 18.52], [1.9, 5.7, 18.52], [1.9, 3.8, 19.67], [0.0, 5.7, 22.13], [0.0, 3.8, 23.29], [1.9, 5.7, 23.29], [1.9, 3.8, 24.44], [0.01, 5.69, 27.04], [0.01, 3.78, 28.19], [1.9, 5.68, 28.23], [1.91, 3.75, 29.31], [3.79, 1.9, 7.69], [3.79, 0.0, 8.85], [5.69, 1.9, 8.85], [5.69, 0.0, 10.0], [3.8, 1.9, 12.59], [3.8, 0.0, 13.74], [5.7, 1.9, 13.74], [5.7, 0.0, 14.9], [3.8, 1.9, 17.36], [3.8, 0.0, 18.52], [5.7, 1.9, 18.52], [5.7, 0.0, 19.67], [3.8, 1.9, 22.13], [3.8, 0.0, 23.29], [5.7, 1.9, 23.29], [5.7, 0.0, 24.44], [3.81, 1.89, 26.97], [3.8, 7.59, 28.2], [5.7, 1.89, 28.1], [5.71, 0.01, 29.32], [3.79, 5.7, 7.69], [3.79, 3.8, 8.85], [5.69, 5.7, 8.85], [5.69, 3.8, 10.0], [3.8, 5.7, 12.59], [3.8, 3.8, 13.74], [5.7, 5.7, 13.74], [5.7, 3.8, 14.9], [3.8, 5.7, 17.36], [3.8, 3.8, 18.52], [5.7, 5.7, 18.52], [5.7, 3.8, 19.67], [3.8, 5.7, 22.13], [3.8, 3.8, 23.29], [5.7, 5.7, 23.29], [5.7, 3.8, 24.44], [3.81, 5.69, 27.04], [3.81, 3.78, 28.15], [5.7, 5.68, 28.23], [5.71, 3.76, 29.31], [3.8, 4.53, 56.31], [7.59, 6.98, 56.27], [5.71, 2.01, 55.76], [1.89, 2.0, 55.76], [0.01, 3.38, 55.25], [3.8, 7.22, 54.38], [5.69, 5.82, 53.86], [1.92, 5.83, 53.86], [3.81, 2.95, 53.17], [0.0, 0.91, 53.02], [0.01, 4.67, 51.31], [3.8, 6.8, 51.15], [1.94, 2.03, 50.53], [5.68, 2.03, 50.53], [3.8, 3.42, 49.99], [0.01, 7.22, 49.17], [1.89, 5.83, 48.62], [5.73, 5.83, 48.63], [0.0, 3.0, 48.01], [3.81, 0.88, 47.85], [3.81, 4.67, 46.11], [0.0, 6.8, 45.95], [5.73, 2.03, 45.33], [1.89, 2.03, 45.33], [0.01, 3.42, 44.79], [3.81, 7.22, 43.97], [5.69, 5.83, 43.43], [1.93, 5.83, 43.43], [3.8, 3.0, 42.81], [0.01, 0.88, 42.65], [0.01, 4.67, 40.91], [3.8, 6.8, 40.75], [1.94, 2.03, 40.13], [5.68, 2.03, 40.13], [3.8, 3.42, 39.6], [0.01, 7.22, 38.77], [1.89, 5.83, 38.23], [5.73, 5.83, 38.24], [0.0, 3.0, 37.61], [3.81, 0.88, 37.45], [3.81, 4.73, 35.69], [0.02, 6.79, 35.57], [5.73, 2.06, 34.92], [1.89, 2.05, 34.92], [0.01, 3.45, 34.41], [3.81, 7.22, 33.47], [5.69, 5.83, 33.03], [1.93, 5.83, 33.02], [3.81, 3.16, 32.45], [0.0, 0.82, 32.41]], "relaxed_positions_A": [[7.59, 1.9, 7.69], [7.59, 0.0, 8.85], [1.89, 1.9, 8.85], [1.89, 0.0, 10.0], [0.0, 1.9, 12.59], [0.0, 0.0, 13.74], [1.9, 1.9, 13.74], [1.9, 0.0, 14.9], [0.0, 1.9, 17.36], [0.0, 0.0, 18.52], [1.9, 1.9, 18.52], [1.9, 0.0, 19.67], [0.0, 1.9, 22.13], [0.0, 0.0, 23.29], [1.9, 1.9, 23.29], [1.9, 0.0, 24.44], [0.0, 1.88, 26.95], [0.0, 7.59, 28.12], [1.9, 1.89, 28.07], [1.9, 0.02, 29.3], [7.59, 5.7, 7.69], [7.59, 3.8, 8.85], [1.89, 5.7, 8.85], [1.89, 3.8, 10.0], [0.0, 5.7, 12.59], [0.0, 3.8, 13.74], [1.9, 5.7, 13.74], [1.9, 3.8, 14.9], [0.0, 5.7, 17.36], [0.0, 3.8, 18.52], [1.9, 5.7, 18.52], [1.9, 3.8, 19.67], [0.0, 5.7, 22.13], [0.0, 3.8, 23.29], [1.9, 5.7, 23.29], [1.9, 3.8, 24.44], [0.0, 5.69, 27.02], [0.0, 3.78, 28.16], [1.9, 5.68, 28.21], [1.9, 3.75, 29.29], [3.79, 1.9, 7.69], [3.79, 0.0, 8.85], [5.69, 1.9, 8.85], [5.69, 0.0, 10.0], [3.8, 1.9, 12.59], [3.8, 0.0, 13.74], [5.7, 1.9, 13.74], [5.7, 0.0, 14.9], [3.8, 1.9, 17.36], [3.8, 0.0, 18.52], [5.7, 1.9, 18.52], [5.7, 0.0, 19.67], [3.8, 1.9, 22.13], [3.8, 0.0, 23.29], [5.7, 1.9, 23.29], [5.7, 0.0, 24.44], [3.8, 1.89, 26.95], [3.8, 7.59, 28.17], [5.7, 1.89, 28.07], [5.7, 0.02, 29.3], [3.79, 5.7, 7.69], [3.79, 3.8, 8.85], [5.69, 5.7, 8.85], [5.69, 3.8, 10.0], [3.8, 5.7, 12.59], [3.8, 3.8, 13.74], [5.7, 5.7, 13.74], [5.7, 3.8, 14.9], [3.8, 5.7, 17.36], [3.8, 3.8, 18.52], [5.7, 5.7, 18.52], [5.7, 3.8, 19.67], [3.8, 5.7, 22.13], [3.8, 3.8, 23.29], [5.7, 5.7, 23.29], [5.7, 3.8, 24.44], [3.8, 5.69, 27.03], [3.8, 3.78, 28.13], [5.7, 5.68, 28.21], [5.7, 3.75, 29.29], [3.8, 4.57, 56.25], [7.6, 7.02, 56.2], [5.72, 2.05, 55.69], [1.9, 2.04, 55.69], [0.01, 3.42, 55.19], [3.81, 7.26, 54.31], [5.69, 5.86, 53.79], [1.92, 5.87, 53.8], [3.81, 2.99, 53.1], [0.01, 0.95, 52.96], [0.01, 4.71, 51.24], [3.8, 6.84, 51.08], [1.94, 2.07, 50.46], [5.69, 2.07, 50.46], [3.81, 3.46, 49.92], [0.01, 7.26, 49.1], [1.89, 5.87, 48.56], [5.73, 5.87, 48.56], [0.01, 3.04, 47.94], [3.81, 0.92, 47.78], [3.81, 4.71, 46.04], [0.01, 6.84, 45.89], [5.74, 2.07, 45.26], [1.89, 2.07, 45.26], [0.01, 3.46, 44.73], [3.81, 7.26, 43.9], [5.69, 5.87, 43.36], [1.94, 5.87, 43.37], [3.8, 3.04, 42.74], [0.01, 0.92, 42.58], [0.01, 4.71, 40.85], [3.8, 6.84, 40.69], [1.94, 2.07, 40.07], [5.69, 2.07, 40.07], [3.81, 3.46, 39.53], [0.01, 7.26, 38.7], [1.89, 5.87, 38.16], [5.73, 5.87, 38.17], [0.01, 3.04, 37.55], [3.81, 0.92, 37.39], [3.81, 4.77, 35.61], [0.01, 6.78, 35.49], [5.74, 2.07, 34.88], [1.88, 2.07, 34.88], [0.01, 3.49, 34.36], [3.81, 7.21, 33.32], [5.69, 5.82, 32.86], [1.93, 5.82, 32.86], [3.81, 3.11, 32.45], [0.01, 0.85, 32.41]], "largest_force_eV_per_A": 0.033}, "notes_on_the_results": {"warnings": ["r²SCAN all but closes SnO's gap, so its edges are less sure."]}, "run_times": ["structure search with the learned potential PET-MAD and D3 (130 atoms): 375 s on 16 vCPUs (AMD EPYC).", "r²SCAN+rVV10 potentials and edges of a bulk crystal in our DFT code, 2 runs (4 to 10 atoms): 7 to 14 s each on 16 vCPUs (AMD EPYC, Intel Xeon).", "HSE06 band edges of a bulk crystal in our DFT code, 2 runs (4 to 10 atoms): 8 to 18 s each on 16 vCPUs (AMD EPYC).", "r²SCAN+rVV10 relaxation of a slab in our DFT code, 5 runs (50 to 130 atoms): 49 to 352 s each on 16 vCPUs (AMD EPYC, Intel Xeon).", "r²SCAN+rVV10 single point of a slab in our DFT code, 5 runs (50 to 130 atoms): 67 to 830 s each on 16 vCPUs (AMD EPYC, Intel Xeon)."]}